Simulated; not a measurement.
{"reaction": "Mo(CO)5 + cyclo[NHSiH2NHSiH2] → MoH(cyclo[NSiH2NHSiH2])(CO)5", "site": "cyclo[NHSiH2NHSiH2] stands for a silazane ring of two Si. The surface is silicon nitride.", "fragment": "Mo(CO)5 is a fragment of the precursor Mo(CO)6, and the cost of making it is left out.", "what": "Oxidative addition. It breaks H–N, and makes Mo–H and Mo–N.", "about": "In area-selective deposition, unwanted growth often starts at a few sites or flaws of the surface that should stay bare. This is one first reaction at such a site, of a precursor, a fragment of one, an inhibitor, a co-reactant or a by-product. The second reactant is a small molecule that stands for one site of a surface, and its other groups only cap the bonds that would go on into the solid. It's free in the gas, so it lacks the solid's stiffness, crowding and neighbouring sites, and a cap that bends round and binds can set a value or a trend. Each molecule is taken as a monomer, though some dimerise, as many of Al's do. The entropies and rates are those of two free molecules, so they don't give a chance of sticking to a surface. The reaction was listed by rule, so the same pair may react faster in another way, and its molecules may never have been made. A complex may be held by a cap, and needn't be the lowest. Formulas show which atoms were joined at the start, and no multiple bonds.", "method": {"program": "PySCF 2.15.1, in Gaussian basis sets with density fitting. Elements beyond Kr have scalar-relativistic core potentials, and lighter ones no relativity.", "search": "The learned potential OrbMol-v2 searched each molecule's shapes, conformers and spins. It sought the path from random guesses with the bonds half made, and by drawing the free molecules together, and followed each saddle down on both sides. Isomers of one complex are taken to interconvert freely.", "structures": "The lowest few forms of each molecule and the lowest path's saddles were relaxed in ωB97X-D3(BJ), in def2-TZVP with def2-SVP on C and H. So were that path's intermediates, and the reactants' complex and the deepest one where the potential binds them by over 34 kJ/mol, in one whole spin. That functional also gave the harmonic vibrations (by finite differences), the dipoles, the Mayer bond orders and the Hirshfeld charges, whose free atoms are spherical, spin-restricted Hartree–Fock ones.", "energies": "Single points on those structures in def2-TZVPD, with no counterpoise correction. ωB97M-V is the main method, and each molecule has the spin that is lowest in it. Open shells are unrestricted, and so is a singlet saddle, pair's complex or molecule with a partly filled d shell, where ωB97X-D3(BJ) finds that lower. Those states were tested for stability only in that functional, from which the others start. The d⁰ molecules of Cr, Ru and Os were tested too, unless a doubt says otherwise, but are taken as open shells only where all four functionals prefer that by 8 kJ/mol or more, since exact exchange favours it. Other singlet molecules are restricted and untested. r²SCAN has no exact exchange, and usually puts barriers too low. Spin–orbit coupling is left out, but for the levels of free O, OH and halogen atoms, which are from separate first-order PBE0 runs in our DFT code.", "thermal_terms": "Ideal gases at 1 bar, of rigid rotors with unscaled harmonic vibrations, each in one conformer. The entropy of modes under about 100 cm⁻¹ is damped by Grimme's formula. All the methods share these terms.", "rates": "Transition-state theory from the free reactants over each saddle, with Eckart's tunnelling. That is in series with their meeting, as hard spheres 5 Å across, and with the products' parting, by detailed balance with such a meeting (or for a single product, with its falling apart at kT/h). They're forward rates, in the limit of high pressure, with any complex in a steady state. An error of 10 kJ/mol changes one eightfold at 300 °C. The shared entropies' error can be tenfold too, and isn't in the spread."}, "known_errors": ["Against measurements on small molecules, ωB97M-V missed three of our five marks. Its reaction enthalpies are off by 7 kJ/mol on average (8%) in 27 cases with no transition metal, which passed, and by 20 (24%) in 14 with one, which missed. Its 16 rates of abstraction are off threefold on average, which passed. Its 12 other rates are off twentyfold, and their changes between like cases by 106%, which missed. The worst are its only two of transition metals: Ti(NMe2)4 with NH3 is ten million times too slow, for no known reason, and Fe(CO)4 with H2, which changes spin, 20,000 times too fast. Its 20 activation energies are off by 7 kJ/mol (42%), which missed. In that order CCSD(T), which lacks that Ti case, is off by 6%, 16%, elevenfold, eightfold and 21%. Four more cases have no calculated rate. Nearly all the rates are of silanes and germanes, and none is of Mo, W, Ru, Rh or Ir, nor of an exchange between centres, a silylation, an addition to an oxo or a transfer of O.", "In 47 random cases with a rate, most of them small, a separate search from other random starts gave one over ten times higher in 1 (2%), by 300,000 times, and over ten times lower in 2.", "DFT refines only the potential's lowest saddle for a stage, unless that fails. ", "No site's model was checked against a measurement on a surface. So a small difference between two sites may be chance."], "molecules": {"Mo(CO)5": {"spin": "singlet", "charges_e": ["Mo +0.27"], "dipole_D": 2.78, "symmetry_number": 4}, "cyclo[NHSiH2NHSiH2]": {"spin": "singlet", "reacting_bonds": ["H–N 1.00 Å, order 0.96"], "dipole_D": 0.0, "symmetry_number": 4}, "MoH(cyclo[NSiH2NHSiH2])(CO)5": {"spin": "singlet", "reacting_bonds": ["Mo–H 1.72 Å, order 0.68", "Mo–N 2.12 Å, order 0.69"], "charges_e": ["Mo +0.32"], "dipole_D": 0.61, "symmetry_number": 1}}, "the_parted_bond_in_the_product": "H–N 3.69 Å, order 0.02", "reaction_enthalpy_at_298_K_kJ_mol": {"ωB97M-V": 11.9, "PW6B95-D3(BJ)": 32.7, "PBE0-D3(BJ)": 29.4, "r²SCAN-D4": 28.7, "range": "20.8 kJ/mol, 81% of their mean size", "signs": "agree"}, "of_which_zero_point_kJ_mol": -7.9, "reaction_entropy_at_298_K_J_mol_K": -150.0, "ωB97M-V_reaction_free_energy_at_1_bar_kJ_mol": {"100 °C": 68.9, "200 °C": 85.3, "300 °C": 101.6, "400 °C": 117.9}, "paths": [{"whole_spin": "singlet", "tries": 192, "path": "The lowest found. A lower one may exist.", "stages": [{"saddle_between": "the reactants' complex and the product, by descents on the potential, whose saddle is like this one", "imaginary_mode_cm-1": "1066i", "enthalpy_over_the_free_reactants_at_298_K_kJ_mol": {"ωB97M-V": 80.1, "PW6B95-D3(BJ)": 90.9, "PBE0-D3(BJ)": 84.5, "r²SCAN-D4": 79.8, "range": "11.1 kJ/mol, 13% of their mean size", "signs": "agree"}, "of_which_zero_point_kJ_mol": -11.3, "entropy_at_298_K_J_mol_K": -156.8, "parting": ["H–N 1.68 Å, order 0.13"], "forming": ["Mo–H 1.70 Å, order 0.59", "Mo–N 2.18 Å, order 0.50"], "other_bonds_between_the_two": ["C–H 1.75 Å, order 0.18"], "charge_on_the_first_reactants_atoms_e": 0.27, "structure_Å": "Mo 0.00 0.00 0.00; C -1.77 -0.94 -0.44; O -2.74 -1.49 -0.67; C 0.25 -1.49 1.29; O 0.40 -2.35 2.03; C -0.48 1.54 -1.46; O -0.65 2.38 -2.20; C 1.00 -1.10 -1.43; O 1.55 -1.74 -2.20; C -0.90 1.09 1.50; O -1.40 1.67 2.34; N 3.72 2.68 0.41; H 4.46 3.36 0.39; Si 2.16 2.64 1.17; H 1.30 3.83 0.94; H 2.16 2.40 2.64; N 1.78 1.26 0.21; H 1.35 -0.17 1.01; Si 3.31 1.31 -0.57; H 3.27 1.57 -2.05; H 4.15 0.10 -0.39"}], "lowest_complexes_found": [{"what": "the reactants' complex", "enthalpy_over_the_free_reactants_at_298_K_kJ_mol": {"ωB97M-V": -103.2, "PW6B95-D3(BJ)": -105.8, "PBE0-D3(BJ)": -109.7, "r²SCAN-D4": -105.5, "range": "6.5 kJ/mol, 6% of their mean size", "signs": "agree"}, "entropy_at_298_K_J_mol_K": -172.4, "parting": ["H–N 1.01 Å, order 0.92"], "forming": ["Mo–H 2.82 Å, order 0.03", "Mo–N 2.37 Å, order 0.27"], "charge_on_the_first_reactants_atoms_e": -0.15}]}], "rates": {"°C": [100, 200, 300, 400], "log10_rate_constant_cm3_per_molecule_and_s": {"ωB97M-V": [-25.6, -23.3, -21.8, -20.7], "PW6B95-D3(BJ)": [-27.1, -24.5, -22.8, -21.5], "PBE0-D3(BJ)": [-26.2, -23.8, -22.2, -21.0], "r²SCAN-D4": [-25.6, -23.3, -21.8, -20.7], "range": [1.5, 1.2, 1.0, 0.8]}, "ωB97M-V_log10_chance_per_collision": [-16.1, -13.8, -12.3, -11.3], "ωB97M-V_limited_at_300_°C_by": "a saddle", "ωB97M-V_tunnelling_factor_at_the_highest_saddle": [2.2, 1.6, 1.4, 1.3]}, "doubts": ["Some of these results are doubtful; see the notes after them."], "notes_on_the_results": {"doubts": ["cyclo[NHSiH2NHSiH2] has an imaginary mode, of 164i cm⁻¹, which is counted as real. A lower structure may lie near.", "The product's values are for its lowest isomer, whose new ligands are 148° apart. The path may end in a higher isomer that has them side by side, and no way between the two was sought."]}, "run_times": ["search over shapes, conformers and spins, with the learned potential OrbMol-v2, 3 runs (10 to 21 atoms): 28 to 206 s each on 4 vCPUs (AMD EPYC).", "ωB97X-D3(BJ) relaxations and vibrations, and single points in four functionals, in PySCF, 2 runs (10 to 11 atoms): 187 to 1,636 s each on 8 vCPUs (AMD EPYC).", "ωB97X-D3(BJ) relaxations and vibrations, and single points in four functionals, in PySCF (21 atoms): 5,775 s on 32 vCPUs (Intel Xeon).", "search for a reaction's path, with the learned potential OrbMol-v2, 3 runs (21 atoms): 642 to 771 s each on 16 vCPUs (AMD EPYC, Intel Xeon).", "ωB97X-D3(BJ) saddle search and vibrations, and single points in four functionals, in PySCF (21 atoms): 2,619 s on 32 vCPUs (AMD EPYC).", "ωB97X-D3(BJ) relaxation of a complex, its vibrations, and single points in four functionals, in PySCF (21 atoms): 2,614 s on 32 vCPUs (AMD EPYC)."]}